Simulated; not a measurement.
{"formula": "La4Zr3O12", "space_group": "P1", "property": "infrared spectrum", "method": {"name": "r²SCAN, from the harmonic vibrations at Γ and the Born charges", "program": "dft", "known_error": "In our tests of r²SCAN on 200 measured infrared and Raman lines of 41 crystals, half of the frequencies were within 1.6% and nine in ten within 7%, soft ones worst, but no intensity was compared with a measurement."}, "notes": ["By symmetry, the optical modes are 54A, seen in both Raman and infrared spectra.", "Only a few kinds of bond are examined in naming a mode's motion, so it may also stretch others.", "The lines are at their harmonic, transverse frequencies. Stability away from Γ wasn't calculated. Intensities are areas, averaged over directions and for a mole of the formula as it's written. A relative one has the largest as 100. Only the main shares of the kinetic energy are given.", "The remaining notes are on the crystal's structure and ground state.", "The gap in r²SCAN is typically 20 to 30% too narrow, by our tests."], "values": {"infrared_active_lines": 54, "strongest_line_cm-1": 318, "its_intensity_km_per_mol": 1996, "total_intensity_km_per_mol": 20934, "highest_polar_longitudinal_frequency_cm-1": 688, "lines": [{"frequency_cm-1": 68, "symmetry": "A", "relative_intensity": 9, "raman_active": true, "kinetic_energy": "O 40%, Zr 32%, La 28%"}, {"frequency_cm-1": 88, "symmetry": "A", "relative_intensity": 6, "raman_active": true, "kinetic_energy": "Zr 55%, La 33%"}, {"frequency_cm-1": 101, "symmetry": "A", "relative_intensity": 0, "raman_active": true, "kinetic_energy": "La 87%"}, {"frequency_cm-1": 115, "symmetry": "A", "relative_intensity": 3, "raman_active": true, "kinetic_energy": "La 74%, Zr 21%"}, {"frequency_cm-1": 118, "symmetry": "A", "relative_intensity": 5, "raman_active": true, "kinetic_energy": "La 81%"}, {"frequency_cm-1": 124, "symmetry": "A", "relative_intensity": 3, "raman_active": true, "kinetic_energy": "La 80%, Zr 15%"}, {"frequency_cm-1": 132, "symmetry": "A", "relative_intensity": 6, "raman_active": true, "kinetic_energy": "La 73%"}, {"frequency_cm-1": 139, "symmetry": "A", "relative_intensity": 9, "raman_active": true, "kinetic_energy": "La 54%, Zr 25%, O 21%"}, {"frequency_cm-1": 151, "symmetry": "A", "relative_intensity": 7, "raman_active": true, "kinetic_energy": "La 67%, Zr 19%"}, {"frequency_cm-1": 161, "symmetry": "A", "relative_intensity": 4, "raman_active": true, "kinetic_energy": "La 63%, Zr 25%"}, {"frequency_cm-1": 165, "symmetry": "A", "relative_intensity": 4, "raman_active": true, "kinetic_energy": "La 54%, Zr 30%, O 16%"}, {"frequency_cm-1": 174, "symmetry": "A", "relative_intensity": 15, "raman_active": true, "kinetic_energy": "La 56%, Zr 26%, O 18%"}, {"frequency_cm-1": 183, "symmetry": "A", "relative_intensity": 4, "raman_active": true, "kinetic_energy": "La 51%, Zr 36%"}, {"frequency_cm-1": 187, "symmetry": "A", "relative_intensity": 5, "raman_active": true, "kinetic_energy": "Zr 64%, La 20%, O 15%"}, {"frequency_cm-1": 192, "symmetry": "A", "relative_intensity": 61, "raman_active": true, "kinetic_energy": "O 51%, La 36%"}, {"frequency_cm-1": 201, "symmetry": "A", "relative_intensity": 34, "raman_active": true, "kinetic_energy": "O 43%, Zr 31%, La 26%"}, {"frequency_cm-1": 217, "symmetry": "A", "relative_intensity": 6, "raman_active": true, "kinetic_energy": "O 68%, Zr 19%"}, {"frequency_cm-1": 221, "symmetry": "A", "relative_intensity": 17, "raman_active": true, "kinetic_energy": "O 41%, Zr 35%, La 24%"}, {"frequency_cm-1": 232, "symmetry": "A", "relative_intensity": 68, "raman_active": true, "kinetic_energy": "O 48%, Zr 35%, La 17%"}, {"frequency_cm-1": 235, "symmetry": "A", "relative_intensity": 33, "raman_active": true, "kinetic_energy": "O 56%, Zr 30%"}, {"frequency_cm-1": 249, "symmetry": "A", "relative_intensity": 19, "raman_active": true, "kinetic_energy": "O 59%, La 21%, Zr 20%"}, {"frequency_cm-1": 256, "symmetry": "A", "relative_intensity": 14, "raman_active": true, "kinetic_energy": "O 70%, Zr 23%"}, {"frequency_cm-1": 267, "symmetry": "A", "relative_intensity": 23, "raman_active": true, "kinetic_energy": "O 67%, Zr 26%"}, {"frequency_cm-1": 270, "symmetry": "A", "relative_intensity": 20, "raman_active": true, "kinetic_energy": "O 78%"}, {"frequency_cm-1": 287, "symmetry": "A", "relative_intensity": 58, "raman_active": true, "kinetic_energy": "O 89%"}, {"frequency_cm-1": 291, "symmetry": "A", "relative_intensity": 20, "raman_active": true, "kinetic_energy": "O 75%, Zr 20%"}, {"frequency_cm-1": 297, "symmetry": "A", "relative_intensity": 18, "raman_active": true, "kinetic_energy": "O 88%"}, {"frequency_cm-1": 300, "symmetry": "A", "relative_intensity": 23, "raman_active": true, "kinetic_energy": "O 91%"}, {"frequency_cm-1": 309, "symmetry": "A", "relative_intensity": 42, "raman_active": true, "kinetic_energy": "O 88%"}, {"frequency_cm-1": 318, "symmetry": "A", "relative_intensity": 100, "raman_active": true, "kinetic_energy": "O 86%"}, {"frequency_cm-1": 328, "symmetry": "A", "relative_intensity": 63, "raman_active": true, "kinetic_energy": "O 84%", "motion": "stretches Zr–O"}, {"frequency_cm-1": 332, "symmetry": "A", "relative_intensity": 66, "raman_active": true, "kinetic_energy": "O 82%, Zr 16%"}, {"frequency_cm-1": 341, "symmetry": "A", "relative_intensity": 72, "raman_active": true, "kinetic_energy": "O 75%, Zr 24%"}, {"frequency_cm-1": 348, "symmetry": "A", "relative_intensity": 40, "raman_active": true, "kinetic_energy": "O 89%"}, {"frequency_cm-1": 353, "symmetry": "A", "relative_intensity": 38, "raman_active": true, "kinetic_energy": "O 90%"}, {"frequency_cm-1": 357, "symmetry": "A", "relative_intensity": 28, "raman_active": true, "kinetic_energy": "O 87%"}, {"frequency_cm-1": 366, "symmetry": "A", "relative_intensity": 10, "raman_active": true, "kinetic_energy": "O 89%"}, {"frequency_cm-1": 382, "symmetry": "A", "relative_intensity": 12, "raman_active": true, "kinetic_energy": "O 91%", "motion": "stretches Zr–O"}, {"frequency_cm-1": 385, "symmetry": "A", "relative_intensity": 7, "raman_active": true, "kinetic_energy": "O 95%"}, {"frequency_cm-1": 401, "symmetry": "A", "relative_intensity": 23, "raman_active": true, "kinetic_energy": "O 94%"}, {"frequency_cm-1": 428, "symmetry": "A", "relative_intensity": 2, "raman_active": true, "kinetic_energy": "O 98%"}, {"frequency_cm-1": 431, "symmetry": "A", "relative_intensity": 1, "raman_active": true, "kinetic_energy": "O 96%", "motion": "stretches Zr–O"}, {"frequency_cm-1": 444, "symmetry": "A", "relative_intensity": 5, "raman_active": true, "kinetic_energy": "O 94%", "motion": "stretches Zr–O"}, {"frequency_cm-1": 459, "symmetry": "A", "relative_intensity": 2, "raman_active": true, "kinetic_energy": "O 99%", "motion": "stretches Zr–O"}, {"frequency_cm-1": 471, "symmetry": "A", "relative_intensity": 1, "raman_active": true, "kinetic_energy": "O 99%", "motion": "stretches Zr–O"}, {"frequency_cm-1": 476, "symmetry": "A", "relative_intensity": 5, "raman_active": true, "kinetic_energy": "O 99%", "motion": "stretches Zr–O"}, {"frequency_cm-1": 501, "symmetry": "A", "relative_intensity": 1, "raman_active": true, "kinetic_energy": "O 99%", "motion": "stretches Zr–O"}, {"frequency_cm-1": 516, "symmetry": "A", "relative_intensity": 2, "raman_active": true, "kinetic_energy": "O 98%", "motion": "stretches Zr–O"}, {"frequency_cm-1": 537, "symmetry": "A", "relative_intensity": 12, "raman_active": true, "kinetic_energy": "O 97%"}, {"frequency_cm-1": 542, "symmetry": "A", "relative_intensity": 2, "raman_active": true, "kinetic_energy": "O 97%"}, {"frequency_cm-1": 556, "symmetry": "A", "relative_intensity": 6, "raman_active": true, "kinetic_energy": "O 98%"}, {"frequency_cm-1": 614, "symmetry": "A", "relative_intensity": 6, "raman_active": true, "kinetic_energy": "O 98%", "motion": "stretches Zr–O"}, {"frequency_cm-1": 635, "symmetry": "A", "relative_intensity": 5, "raman_active": true, "kinetic_energy": "O 98%", "motion": "stretches Zr–O"}, {"frequency_cm-1": 681, "symmetry": "A", "relative_intensity": 3, "raman_active": true, "kinetic_energy": "O 99%", "motion": "stretches Zr–O"}]}, "structure": {"cell": {"a": 6.622, "b": 6.635, "c": 6.638, "alpha": 98.03, "beta": 98.81, "gamma": 100.44}, "sites": [["La", "1a", 0, 0, 0], ["La", "1a", 0.0981, 0.2662, 0.5671], ["La", "1a", 0.4024, 0.788, 0.7201], ["La", "1a", 0.5629, 0.0938, 0.2636], ["Zr", "1a", 0.3245, 0.5352, 0.1561], ["Zr", "1a", 0.7177, 0.4068, 0.8758], ["Zr", "1a", 0.8445, 0.7008, 0.4631], ["O", "1a", 0.023, 0.3791, 0.9584], ["O", "1a", 0.1016, 0.9446, 0.6737], ["O", "1a", 0.1052, 0.5824, 0.4159], ["O", "1a", 0.275, 0.2513, 0.2676], ["O", "1a", 0.2855, 0.81, 0.0546], ["O", "1a", 0.3974, 0.4544, 0.8392], ["O", "1a", 0.5244, 0.7588, 0.4076], ["O", "1a", 0.6384, 0.0971, 0.9184], ["O", "1a", 0.663, 0.4872, 0.1846], ["O", "1a", 0.7522, 0.3183, 0.5696], ["O", "1a", 0.7701, 0.6994, 0.7692], ["O", "1a", 0.8801, 0.9529, 0.3097]], "relaxed_in": "r²SCAN", "starting_structure": "a guess, made by putting other elements into another crystal's structure, and relaxing or resizing it with learned potentials"}, "ground_state": {"method": "r²SCAN", "program": "dft", "energy_above_hull_meV_per_atom": 65, "magnetic_order": "none"}, "notes_on_the_results": {"notes": ["The Born charges, as means over directions and each element's atoms, are 4.14 for La, 5.24 for Zr and −2.69 for O. A line's dipole needn't follow from the mean Born charges, since their principal values run from 4.11 to 6.25 for Zr and from −3.97 to −1.77 for O.", "The remaining notes are on the crystal's structure and ground state.", "Another structure of this formula, one built by analogy with a form of Y₄Zr₃O₁₂, in space group P-1, lies 24 meV per atom below the crystal."]}, "run_times": {"this_property": ["r²SCAN DFPT Γ-point phonons, permittivity and Born charges with their ground state (19 atoms, 36 k-points, further k-points of its own for the field's response): 81 s on 16 vCPUs (AMD EPYC)."]}}